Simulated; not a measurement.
{"material": "P2₁/m PbTi₃O₇(001) on P6₃/mmc Al₅C₃N(0001)", "family": "junctions of semiconductors and insulators", "design": {"substrate": "Al5C3N", "film": "PbTi3O7", "fit": 1}, "method": "One abrupt interface between two stoichiometric slabs in vacuum, at 0 K, with the film strained to the substrate. Indices are on the axes of each space group's standard setting. Each crystal was relaxed beforehand in r²SCAN+rVV10 in VASP. The learned potential PET-MAD ranked its faces and endings, and with D3 chose the arrangement, and but for magnetic metals and some other magnets set the film's thinning and inner displacements and each slab's far face, which DFT holds as they are. r²SCAN+rVV10 in our DFT code (PAW, 480 eV, dipole correction) relaxed up to 6 Å on each side of the interface, and the same atoms of each slab alone, for up to three pairs of endings. The values are those of the pair with the highest work of separation less the cost of its two cuts, which is the potential's less what the bare slabs gain in DFT. Band edges are those of the unstrained bulk crystals in HSE06, plus any spin–orbit shift from r²SCAN in VASP, lined up by the atoms' potentials in each slab's middle, and followed to the interface along any field there.", "check_against_measurements": {"summary": "The valence offsets were compared with published measurements on 103 pairs, whatever face was measured, and the conduction offsets on 40, many of them derived from measured gaps. They were 0.91 and 0.93 eV off (root mean square). Half of the valence offsets were within 0.38 eV, but 19 missed by over 1 eV, and the worst by 3.9 eV. Sorted afterwards, those with a face that is said to be made neutral by a partly filled plane, or with a warning of a field, did no better than predicting no change, and those with a gap of over 6 eV were about 1.2 eV off. The work and the dipole are unchecked. About a fifth of the library was added after this comparison: most of its magnets, ordered alloys and semimetals, every crystal of over 24 atoms, and those with Pr, Nd or a noble gas.", "properties": {"valence offset": {"bar": "missed, with a mean error in a change of 0.92 eV, against a bar of 0.35 and 1.76 for predicting no change", "least_change_taken_as_resolved": "0.95 eV"}, "conduction offset": {"bar": "missed, with a mean error in a change of 0.70 eV, against a bar of 0.35 and 1.42 for predicting no change", "least_change_taken_as_resolved": "0.95 eV"}}}, "warnings": ["Nothing tests how far the two crystals would react in time, or whether this interface could be grown. Other faces, endings or oxygen contents can give very different values."], "substrate": {"formula": "Al5C3N", "space_group": "P6_3/mmc", "lattice_lengths_A": [3.322, 3.322, 20.757], "face": "(0001)", "cells_in_the_ending": 1, "outer_planes_before_relaxing": "AlC, Al at 2.2 Å", "on_the_relaxed_bare_face": "each element's outermost atom lies at a depth of 0.0 Å for Al, 0.2 Å for C and 8.4 Å for N", "hse06_gap_eV": 2.3, "r2scan_rvv10_gap_without_spin_orbit_coupling_eV": 1.8, "spin_orbit_coupling_included": false, "bare_ionisation_energy_eV": 4.83, "bare_electron_affinity_eV": 2.53}, "film": {"formula": "PbTi3O7", "space_group": "P2_1/m", "lattice_lengths_A": [6.585, 3.808, 10.722], "face": "(001)", "cells_in_the_ending": 1, "outer_planes_before_relaxing": "O, TiO at 0.8 Å, O at 1.0 Å, Ti at 1.6 Å", "on_the_relaxed_bare_face": "each element's outermost atom lies at a depth of 0.0 Å for O, 0.7 Å for Ti and 5.8 Å for Pb", "note": "The lattice lengths are the unstrained crystal's, and the bare levels the strained film's.", "hse06_gap_eV": 3.29, "r2scan_rvv10_gap_without_spin_orbit_coupling_eV": 2.32, "spin_orbit_coupling_included": true, "bare_ionisation_energy_eV": 7.15, "bare_electron_affinity_eV": 3.87}, "fit": "3 cells of PbTi₃O₇(001) on 8 of Al₅C₃N(0001), with [100] along [11-20], in 76.5 Å² and 276 atoms; the film is strained by +0.9% and +0.7% in the plane and −0.6% along its normal", "values": {"valence_offset_eV": -1.54, "conduction_offset_eV": -0.55, "work_of_separation_J_per_m2": 0.94, "shortest_distance_across_A": 1.84, "interface_dipole_eV": 0.79, "alignment": "staggered (type II), with the lower conduction edge in PbTi₃O₇ and the higher valence edge in Al₅C₃N"}, "standard_errors": {}, "definitions": {"valence_offset_eV": "The film's valence edge less the substrate's.", "conduction_offset_eV": "The film's conduction edge less the substrate's.", "work_of_separation_J_per_m2": "The energy to part the interface into two relaxed slabs, with the film still strained.", "shortest_distance_across_A": "The shortest distance between an atom of the substrate and one of the film.", "interface_dipole_eV": "How far joining raises the film's levels against the substrate's, from where a common vacuum level puts them."}, "search": ["the learned potential PET-MAD, with D3's dispersion, relaxed 64 placings of 4 pairs of endings, and has a work of separation of 0.97 J/m² for this one", "Al₅C₃N ends, before relaxing and in one cell of its face, in AlC, Al at 2.2 Å", "PbTi₃O₇ ends, before relaxing and in one cell of its face, in O, TiO at 0.8 Å, O at 1.0 Å, Ti at 1.6 Å"], "other_endings": ["in the same DFT with PbTi₃O₇ ending in PbO, TiO at 0.9 Å, O at 1.3 Å, O₂ at 2.5 Å, which ranks 0.13 J/m² behind: valence offset −1.93 eV, conduction offset −0.94 eV, dipole −0.64 eV and work of separation 0.82 J/m², with a bare ionisation energy of 6.12 eV for PbTi₃O₇ and O–Al nearest across (its joined cell's furthest atom, of O, moved 1.81 Å; less sure, for a field in a slab and a rearranged joined cell)", "in the same DFT with Al₅C₃N ending in AlN, AlC at 2.1 Å, which ranks 0.23 J/m² behind: valence offset −1.80 eV, conduction offset −0.81 eV, dipole +0.09 eV and work of separation 0.71 J/m², with a bare ionisation energy of 5.27 eV for Al₅C₃N and O–Al nearest across (its joined cell's furthest atom, of O, moved 0.54 Å)"], "bonding": "shortest distance across 1.84 Å (O–Al, the film's atom first); contacts within 1.17 times their covalent radii and 0.7 Å of both atoms' shortest: O–Al 6.5 per nm² at 1.84–2.00 Å, Ti–C 2.6 per nm² at 2.07–2.15 Å, Ti–Al 2.6 per nm² at 2.83–2.96 Å", "structure": {"cell_A": [[6.645, 0.0, 0.0], [0.0, 11.509, 0.0], [0.0, 0.0, 56.0]], "symbols": "Al N Al C Al C Al C Al Al N Al C Al C Al C Al Al N Al C Al C Al C Al Al N Al C Al C Al C Al Al N Al C Al C Al C Al Al N Al C Al C Al C Al Al N Al C Al C Al C Al Al N Al C Al C Al C Al Al N Al C Al C Al C Al Al N Al C Al C Al C Al Al N Al C Al C Al C Al Al N Al C Al C Al C Al Al N Al C Al C Al C Al Al N Al C Al C Al C Al Al N Al C Al C Al C Al Al N Al C Al C Al C Al O Pb Ti O O O O Ti Pb O O Ti O O Ti O O Ti O O Ti O O Pb Ti O O O O Ti Pb O O Ti O O Ti O O Ti O O Ti O O Pb Ti O O O O Ti Pb O O Ti O O Ti O O Ti O O Ti O O Pb Ti O O O O Ti Pb O O Ti O O Ti O O Ti O O Ti O O Pb Ti O O O O Ti Pb O O Ti O O Ti O O Ti O O Ti O O Pb Ti O O O O Ti Pb O O Ti O O Ti O O Ti O O Ti O", "substrate_atoms": 144, "positions_from_the_learned_potential_A": [[1.66, 0.96, 7.74], [0.0, 11.51, 7.6], [0.0, 11.5, 9.63], [1.66, 0.96, 9.95], [1.66, 0.96, 11.87], [0.0, 0.0, 12.86], [-0.0, 1.92, 13.85], [-0.0, 1.92, 15.76], [0.0, 0.0, 16.05], [-0.0, 1.92, 18.04], [0.0, 0.0, 18.04], [0.0, 0.0, 20.04], [-0.0, 1.92, 20.33], [0.01, 1.93, 22.23], [0.02, 11.49, 23.22], [1.64, 0.96, 24.2], [1.68, 1.03, 26.12], [0.03, 0.16, 26.62], [4.98, 0.96, 7.74], [3.32, 11.51, 7.6], [3.32, 11.5, 9.63], [4.99, 0.96, 9.95], [4.98, 0.96, 11.87], [3.32, 0.0, 12.86], [3.32, 1.92, 13.85], [3.32, 1.92, 15.76], [3.32, 0.0, 16.05], [3.32, 1.92, 18.04], [3.32, 0.0, 18.04], [3.32, 0.0, 20.04], [3.32, 1.92, 20.33], [3.32, 1.92, 22.23], [3.32, 0.0, 23.18], [5.01, 0.95, 24.18], [4.99, 0.91, 26.06], [3.32, 0.02, 26.32], [3.32, 3.83, 7.74], [1.66, 2.87, 7.6], [1.66, 2.87, 9.63], [3.32, 3.83, 9.95], [3.32, 3.84, 11.87], [1.66, 2.88, 12.86], [1.66, 4.8, 13.85], [1.66, 4.8, 15.76], [1.66, 2.88, 16.05], [1.66, 4.8, 18.04], [1.66, 2.88, 18.04], [1.66, 2.88, 20.04], [1.66, 4.8, 20.33], [1.66, 4.8, 22.25], [1.67, 2.89, 23.22], [3.41, 3.88, 24.21], [3.43, 3.88, 26.11], [1.76, 2.96, 26.2], [1.66, 6.71, 7.74], [0.0, 5.75, 7.6], [0.0, 5.75, 9.63], [1.66, 6.71, 9.95], [1.66, 6.71, 11.87], [-0.0, 5.75, 12.86], [6.64, 7.67, 13.85], [6.64, 7.67, 15.76], [-0.0, 5.75, 16.05], [6.64, 7.67, 18.04], [-0.0, 5.75, 18.04], [-0.0, 5.75, 20.04], [6.64, 7.67, 20.33], [0.01, 7.69, 22.27], [6.63, 5.76, 23.26], [1.59, 6.61, 24.35], [1.49, 6.62, 26.44], [6.23, 5.66, 26.5], [0.0, 3.83, 7.74], [4.99, 2.87, 7.6], [4.98, 2.87, 9.63], [0.0, 3.83, 9.95], [0.0, 3.84, 11.87], [4.98, 2.88, 12.86], [4.98, 4.8, 13.85], [4.98, 4.8, 15.76], [4.98, 2.88, 16.05], [4.98, 4.8, 18.04], [4.98, 2.88, 18.04], [4.98, 2.88, 20.04], [4.98, 4.8, 20.33], [5.0, 4.8, 22.24], [5.0, 2.88, 23.18], [6.62, 3.82, 24.21], [0.01, 3.81, 26.12], [5.01, 2.79, 26.58], [4.98, 6.71, 7.74], [3.32, 5.75, 7.6], [3.32, 5.75, 9.63], [4.99, 6.71, 9.95], [4.98, 6.71, 11.87], [3.32, 5.75, 12.86], [3.32, 7.67, 13.85], [3.32, 7.67, 15.76], [3.32, 5.75, 16.05], [3.32, 7.67, 18.04], [3.32, 5.75, 18.04], [3.32, 5.75, 20.04], [3.32, 7.67, 20.33], [3.26, 7.64, 22.25], [3.28, 5.76, 23.23], [4.9, 6.77, 24.19], [4.79, 6.84, 26.05], [3.32, 5.73, 26.7], [3.32, 9.59, 7.74], [1.66, 8.63, 7.6], [1.66, 8.63, 9.63], [3.32, 9.59, 9.95], [3.32, 9.59, 11.87], [1.66, 8.63, 12.86], [1.66, 10.55, 13.85], [1.66, 10.55, 15.76], [1.66, 8.63, 16.05], [1.66, 10.55, 18.04], [1.66, 8.63, 18.04], [1.66, 8.63, 20.04], [1.66, 10.55, 20.33], [1.65, 10.56, 22.25], [1.64, 8.59, 23.32], [3.37, 9.59, 24.16], [3.37, 9.62, 26.03], [1.82, 8.61, 26.36], [0.0, 9.59, 7.74], [4.99, 8.63, 7.6], [4.98, 8.63, 9.63], [0.0, 9.59, 9.95], [0.0, 9.59, 11.87], [4.98, 8.63, 12.86], [4.98, 10.55, 13.85], [4.98, 10.55, 15.76], [4.98, 8.63, 16.05], [4.98, 10.55, 18.04], [4.98, 8.63, 18.04], [4.98, 8.63, 20.04], [4.98, 10.55, 20.33], [5.02, 10.53, 22.23], [5.02, 8.66, 23.22], [0.02, 9.63, 24.34], [0.16, 9.63, 26.37], [4.97, 8.71, 26.64], [4.14, 9.77, 48.4], [5.58, 7.86, 48.13], [2.78, 9.77, 47.17], [2.99, 7.85, 46.91], [0.96, 9.76, 47.2], [5.5, 7.85, 45.81], [3.53, 9.77, 45.37], [3.76, 7.85, 45.11], [0.19, 9.77, 44.98], [1.85, 7.86, 44.39], [4.09, 7.84, 43.21], [2.09, 7.88, 42.6], [0.15, 7.86, 42.34], [2.17, 9.77, 42.21], [5.17, 7.81, 41.65], [4.92, 9.75, 41.2], [3.04, 7.85, 40.74], [2.79, 9.79, 40.28], [5.79, 7.83, 39.72], [1.16, 9.73, 39.58], [5.87, 9.73, 39.33], [3.89, 9.76, 38.71], [6.14, 9.75, 37.53], [1.22, 7.86, 37.28], [4.25, 9.79, 36.75], [4.47, 7.84, 36.47], [2.46, 9.73, 36.28], [0.39, 7.87, 35.1], [5.03, 9.76, 34.9], [5.25, 7.81, 34.62], [1.64, 9.75, 34.1], [3.37, 7.84, 33.84], [5.6, 7.93, 32.66], [3.6, 7.8, 32.05], [1.67, 7.87, 31.81], [3.61, 9.76, 31.66], [0.05, 7.89, 31.12], [6.49, 9.8, 30.55], [4.52, 7.81, 30.24], [3.96, 9.77, 29.73], [0.8, 7.83, 29.16], [2.39, 9.84, 28.96], [0.4, 9.78, 28.56], [5.13, 9.35, 28.36], [4.14, 2.1, 48.4], [5.58, 0.18, 48.13], [2.78, 2.1, 47.17], [2.99, 0.18, 46.91], [0.96, 2.09, 47.2], [5.5, 0.18, 45.81], [3.53, 2.1, 45.37], [3.76, 0.17, 45.11], [0.19, 2.1, 44.98], [1.85, 0.19, 44.39], [4.09, 0.17, 43.21], [2.09, 0.2, 42.6], [0.15, 0.19, 42.34], [2.17, 2.1, 42.21], [5.17, 0.14, 41.65], [4.92, 2.08, 41.2], [3.04, 0.18, 40.74], [2.79, 2.12, 40.28], [5.79, 0.16, 39.72], [1.16, 2.06, 39.58], [5.87, 2.06, 39.33], [3.89, 2.09, 38.71], [6.14, 2.08, 37.53], [1.22, 0.19, 37.28], [4.25, 2.12, 36.75], [4.47, 0.16, 36.47], [2.46, 2.05, 36.28], [0.39, 0.19, 35.1], [5.03, 2.09, 34.9], [5.25, 0.14, 34.62], [1.64, 2.08, 34.1], [3.37, 0.17, 33.84], [5.61, 0.14, 32.62], [3.51, 0.18, 32.03], [1.64, 0.15, 31.69], [3.66, 2.09, 31.65], [6.59, 0.11, 31.1], [6.59, 2.05, 30.6], [4.47, 0.17, 30.15], [4.15, 2.09, 29.72], [0.28, 0.12, 28.57], [2.55, 2.01, 29.01], [0.64, 2.35, 28.9], [5.38, 2.42, 28.35], [4.14, 5.93, 48.4], [5.58, 4.02, 48.13], [2.78, 5.93, 47.17], [2.99, 4.01, 46.91], [0.96, 5.93, 47.2], [5.5, 4.02, 45.81], [3.53, 5.93, 45.37], [3.76, 4.01, 45.11], [0.19, 5.93, 44.98], [1.85, 4.02, 44.39], [4.09, 4.01, 43.21], [2.09, 4.04, 42.6], [0.15, 4.03, 42.34], [2.17, 5.93, 42.21], [5.17, 3.97, 41.65], [4.92, 5.91, 41.2], [3.04, 4.02, 40.74], [2.79, 5.96, 40.28], [5.79, 3.99, 39.72], [1.16, 5.89, 39.58], [5.87, 5.89, 39.33], [3.89, 5.93, 38.71], [6.14, 5.92, 37.53], [1.22, 4.02, 37.28], [4.25, 5.95, 36.75], [4.47, 4.0, 36.47], [2.46, 5.89, 36.28], [0.39, 4.03, 35.1], [5.03, 5.93, 34.9], [5.25, 3.98, 34.62], [1.64, 5.91, 34.1], [3.37, 4.01, 33.84], [5.61, 3.96, 32.68], [3.63, 4.03, 32.06], [1.68, 4.04, 31.86], [3.66, 5.92, 31.62], [0.08, 4.13, 31.15], [6.43, 5.98, 30.84], [4.61, 4.02, 30.26], [4.6, 5.91, 29.73], [0.86, 4.09, 29.26], [3.11, 5.85, 28.6], [1.17, 6.21, 28.49], [5.89, 5.82, 28.33]], "relaxed_positions_A": [[1.66, 0.96, 7.74], [0.0, 11.51, 7.6], [0.0, 11.5, 9.63], [1.66, 0.96, 9.95], [1.66, 0.96, 11.87], [0.0, 0.0, 12.86], [0.0, 1.92, 13.85], [0.0, 1.92, 15.76], [0.0, 0.0, 16.05], [0.0, 1.92, 18.04], [0.0, 0.0, 18.04], [0.0, 0.0, 20.04], [0.0, 1.92, 20.33], [0.01, 1.94, 22.23], [0.02, 11.48, 23.24], [1.65, 0.96, 24.22], [1.69, 1.03, 26.14], [0.04, 0.17, 26.67], [4.98, 0.96, 7.74], [3.32, 11.51, 7.6], [3.32, 11.5, 9.63], [4.99, 0.96, 9.95], [4.98, 0.96, 11.87], [3.32, 0.0, 12.86], [3.32, 1.92, 13.85], [3.32, 1.92, 15.76], [3.32, 0.0, 16.05], [3.32, 1.92, 18.04], [3.32, 0.0, 18.04], [3.32, 0.0, 20.04], [3.32, 1.92, 20.33], [3.32, 1.92, 22.24], [3.32, -0.0, 23.19], [5.0, 0.94, 24.19], [5.0, 0.89, 26.07], [3.33, 0.02, 26.37], [3.32, 3.83, 7.74], [1.66, 2.87, 7.6], [1.66, 2.87, 9.63], [3.32, 3.83, 9.95], [3.32, 3.84, 11.87], [1.66, 2.88, 12.86], [1.66, 4.8, 13.85], [1.66, 4.8, 15.76], [1.66, 2.88, 16.05], [1.66, 4.8, 18.04], [1.66, 2.88, 18.04], [1.66, 2.88, 20.04], [1.66, 4.8, 20.33], [1.66, 4.79, 22.25], [1.67, 2.88, 23.23], [3.41, 3.87, 24.22], [3.44, 3.88, 26.13], [1.78, 2.95, 26.23], [1.66, 6.71, 7.74], [0.0, 5.75, 7.6], [0.0, 5.75, 9.63], [1.66, 6.71, 9.95], [1.66, 6.71, 11.87], [0.0, 5.75, 12.86], [6.64, 7.67, 13.85], [6.64, 7.67, 15.76], [0.0, 5.75, 16.05], [6.64, 7.67, 18.04], [0.0, 5.75, 18.04], [0.0, 5.75, 20.04], [6.64, 7.67, 20.33], [0.01, 7.69, 22.26], [6.63, 5.76, 23.27], [1.6, 6.62, 24.34], [1.47, 6.62, 26.48], [6.21, 5.65, 26.52], [0.0, 3.83, 7.74], [4.99, 2.87, 7.6], [4.98, 2.87, 9.63], [0.0, 3.83, 9.95], [0.0, 3.84, 11.87], [4.98, 2.88, 12.86], [4.98, 4.8, 13.85], [4.98, 4.8, 15.76], [4.98, 2.88, 16.05], [4.98, 4.8, 18.04], [4.98, 2.88, 18.04], [4.98, 2.88, 20.04], [4.98, 4.8, 20.33], [5.0, 4.79, 22.24], [5.0, 2.88, 23.19], [6.63, 3.81, 24.23], [0.03, 3.8, 26.14], [5.02, 2.78, 26.57], [4.98, 6.71, 7.74], [3.32, 5.75, 7.6], [3.32, 5.75, 9.63], [4.99, 6.71, 9.95], [4.98, 6.71, 11.87], [3.32, 5.75, 12.86], [3.32, 7.67, 13.85], [3.32, 7.67, 15.76], [3.32, 5.75, 16.05], [3.32, 7.67, 18.04], [3.32, 5.75, 18.04], [3.32, 5.75, 20.04], [3.32, 7.67, 20.33], [3.26, 7.64, 22.25], [3.28, 5.76, 23.23], [4.91, 6.78, 24.19], [4.78, 6.86, 26.07], [3.33, 5.72, 26.71], [3.32, 9.59, 7.74], [1.66, 8.63, 7.6], [1.66, 8.63, 9.63], [3.32, 9.59, 9.95], [3.32, 9.59, 11.87], [1.66, 8.63, 12.86], [1.66, 10.55, 13.85], [1.66, 10.55, 15.76], [1.66, 8.63, 16.05], [1.66, 10.55, 18.04], [1.66, 8.63, 18.04], [1.66, 8.63, 20.04], [1.66, 10.55, 20.33], [1.65, 10.57, 22.25], [1.64, 8.59, 23.33], [3.37, 9.59, 24.17], [3.39, 9.63, 26.04], [1.86, 8.6, 26.43], [0.0, 9.59, 7.74], [4.99, 8.63, 7.6], [4.98, 8.63, 9.63], [0.0, 9.59, 9.95], [0.0, 9.59, 11.87], [4.98, 8.63, 12.86], [4.98, 10.55, 13.85], [4.98, 10.55, 15.76], [4.98, 8.63, 16.05], [4.98, 10.55, 18.04], [4.98, 8.63, 18.04], [4.98, 8.63, 20.04], [4.98, 10.55, 20.33], [5.02, 10.53, 22.23], [5.02, 8.66, 23.22], [0.03, 9.63, 24.35], [0.19, 9.63, 26.42], [4.97, 8.72, 26.65], [4.13, 9.78, 48.39], [5.57, 7.86, 48.13], [2.77, 9.78, 47.17], [2.97, 7.86, 46.91], [0.95, 9.77, 47.2], [5.49, 7.86, 45.81], [3.52, 9.78, 45.37], [3.74, 7.86, 45.1], [0.18, 9.78, 44.98], [1.84, 7.87, 44.39], [4.07, 7.85, 43.21], [2.07, 7.88, 42.6], [0.14, 7.87, 42.34], [2.15, 9.78, 42.2], [5.16, 7.82, 41.65], [4.9, 9.76, 41.2], [3.03, 7.86, 40.73], [2.77, 9.8, 40.28], [5.78, 7.84, 39.72], [1.15, 9.74, 39.58], [5.85, 9.74, 39.33], [3.87, 9.77, 38.71], [6.12, 9.76, 37.53], [1.21, 7.87, 37.28], [4.24, 9.8, 36.75], [4.45, 7.84, 36.47], [2.45, 9.73, 36.28], [0.38, 7.87, 35.1], [5.02, 9.77, 34.9], [5.24, 7.82, 34.62], [1.62, 9.76, 34.09], [3.35, 7.85, 33.84], [5.6, 7.92, 32.68], [3.61, 7.81, 32.04], [1.66, 7.87, 31.8], [3.6, 9.76, 31.66], [0.04, 7.88, 31.12], [6.46, 9.8, 30.58], [4.54, 7.81, 30.25], [3.97, 9.78, 29.73], [0.77, 7.83, 29.17], [2.39, 9.82, 28.95], [0.4, 9.77, 28.56], [5.12, 9.36, 28.37], [4.13, 2.11, 48.39], [5.57, 0.19, 48.13], [2.77, 2.1, 47.17], [2.97, 0.19, 46.91], [0.95, 2.1, 47.2], [5.49, 0.19, 45.81], [3.52, 2.11, 45.37], [3.74, 0.18, 45.1], [0.18, 2.11, 44.98], [1.84, 0.2, 44.39], [4.07, 0.18, 43.21], [2.07, 0.21, 42.6], [0.14, 0.2, 42.34], [2.15, 2.11, 42.2], [5.16, 0.14, 41.65], [4.9, 2.08, 41.2], [3.03, 0.19, 40.73], [2.77, 2.13, 40.28], [5.78, 0.17, 39.72], [1.15, 2.06, 39.58], [5.85, 2.06, 39.33], [3.87, 2.1, 38.71], [6.12, 2.09, 37.53], [1.21, 0.2, 37.28], [4.24, 2.13, 36.75], [4.45, 0.17, 36.47], [2.45, 2.06, 36.28], [0.38, 0.2, 35.1], [5.02, 2.1, 34.9], [5.24, 0.15, 34.62], [1.62, 2.09, 34.09], [3.35, 0.18, 33.84], [5.61, 0.16, 32.62], [3.52, 0.18, 32.03], [1.64, 0.16, 31.67], [3.64, 2.09, 31.65], [6.6, 0.11, 31.07], [6.57, 2.07, 30.6], [4.46, 0.18, 30.15], [4.15, 2.11, 29.72], [0.29, 0.14, 28.64], [2.55, 2.06, 28.99], [0.63, 2.35, 28.89], [5.37, 2.42, 28.35], [4.13, 5.94, 48.39], [5.57, 4.03, 48.13], [2.77, 5.94, 47.17], [2.97, 4.02, 46.91], [0.95, 5.94, 47.2], [5.49, 4.03, 45.81], [3.52, 5.94, 45.37], [3.74, 4.02, 45.1], [0.18, 5.94, 44.98], [1.84, 4.03, 44.39], [4.07, 4.02, 43.21], [2.07, 4.05, 42.6], [0.14, 4.04, 42.34], [2.15, 5.94, 42.2], [5.16, 3.98, 41.65], [4.9, 5.92, 41.2], [3.03, 4.02, 40.73], [2.77, 5.96, 40.28], [5.78, 4.0, 39.72], [1.15, 5.9, 39.58], [5.85, 5.9, 39.33], [3.87, 5.94, 38.71], [6.12, 5.92, 37.53], [1.21, 4.03, 37.28], [4.24, 5.96, 36.75], [4.45, 4.01, 36.47], [2.45, 5.9, 36.28], [0.38, 4.04, 35.1], [5.02, 5.94, 34.9], [5.24, 3.99, 34.62], [1.62, 5.92, 34.09], [3.35, 4.01, 33.84], [5.6, 3.96, 32.7], [3.62, 4.04, 32.05], [1.68, 4.04, 31.87], [3.65, 5.92, 31.63], [0.08, 4.12, 31.15], [6.41, 5.97, 30.87], [4.61, 4.02, 30.27], [4.61, 5.92, 29.73], [0.85, 4.09, 29.29], [3.12, 5.85, 28.62], [1.17, 6.2, 28.48], [5.88, 5.81, 28.35]], "largest_force_eV_per_A": 0.075}, "run_times": ["structure search with the learned potential PET-MAD and D3 (276 atoms): 749 s on 16 vCPUs (Intel Xeon).", "r²SCAN+rVV10 potentials and edges of a bulk crystal in our DFT code, 2 runs (18 to 22 atoms): 10 to 18 s each on 16 vCPUs (AMD EPYC).", "HSE06 band edges of a bulk crystal in our DFT code (18 atoms): 8 s on 16 vCPUs (AMD EPYC).", "HSE06 band edges of a bulk crystal in our DFT code (22 atoms): 10 s on 60 vCPUs (AMD EPYC).", "r²SCAN+rVV10 relaxation of a slab in our DFT code, 7 runs (132 to 276 atoms): 68 to 1,279 s each on 16 vCPUs (AMD EPYC, Intel Xeon).", "r²SCAN+rVV10 single point of a slab in our DFT code, 7 runs (132 to 276 atoms): 41 to 324 s each on 16 vCPUs (AMD EPYC, Intel Xeon)."]}